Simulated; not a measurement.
{"subject": "Segregation of Zr to the (11-21)[1-100] symmetric tilt boundary of Ru (hcp)", "series": ["Guests at the (11-21)[1-100] symmetric tilt boundary of Ru (hcp), in which the guest changes", "Zr at the grain boundaries of Ru (hcp), in which the boundary changes", "Zr at the (11-21)[1-100] symmetric tilt boundary of hcp metals, in which the host changes"], "method": "Plane-wave PAW r²SCAN, at a cutoff of 450 eV, with no spin–orbit coupling, zero-point energy or entropy. The periodic cell has 160 sites and one guest for every 0.84 nm² of the boundary, 9.4 Å from its images. Its size is fixed, and its second boundary, whose atoms are held, is 12.9 Å away. The learned potential PET-MAD proposed forms at the boundary from 21 starts. r²SCAN relaxed 6 of those forms, mostly the likeliest to be lowest. The perfect crystal, in a cell of 96 sites, was searched likewise. The starts had the guest both on sites and in holes, and an atom that it replaces goes to the perfect crystal. A guest beside a vacancy wasn't tried, and a large one may lie lower there. Relaxations ran to 0.015 eV/Å, looser than the program's default, on 5 k-points with a Gaussian smearing of 0.25 eV. Each energy is a single point on 29 k-points, at a smearing of 0.15 eV, with a search for lower electronic states, extrapolated to no smearing. In those the program solves a few k-points and interpolates to the rest, which isn't its default, and the search's trials take a coarser mesh. The other cells' meshes are about as dense. The other methods are such single points on r²SCAN's lowest structures, scaled to their own volume of Ru: PBEsol (360 eV, lengths × 0.9954) and RPBE (360 eV, lengths × 1.0116). Neighbours are an element's atoms up to 1.25 times as far as its nearest. A segregation energy is a form's energy less that of the guest's lowest form in the perfect crystal, so a negative one means that the boundary binds it. Whether the guest would dissolve or precipitate isn't tested.", "known_errors": "In our tests on 14 cases in metals, twice the area moved the lowest segregation energy by 0.04 eV on average (6% of the mean size, and at most 0.20 eV), and the change in the work of separation by 0.05 eV on average (5% of the mean size, and at most 0.39 eV). Harder searches on other potentials found a form over 0.05 eV lower, in the bulk or at the boundary, in none of 40 random cases, and on the faces in 1 of 40.", "lab_check": "This sort missed its lab check, of segregation energies in metals. Differences between guests' enthalpies in one metal were off by 0.43 eV, or 139% of their measured size. The median of three of our higher-energy boundaries stood for a polycrystal. Ours is the lowest site's energy at 0 K, while a measurement is made hot, and averages over many sites.", "clean_boundary": {"method": "r²SCAN", "crystal": "hcp", "disorientation_deg": 35.21, "energy_J_m2": 0.995, "excess_volume_A": 0.05, "work_of_separation_J_m2": 6.13, "roomiest_hole_radius_A": 1.89, "roomiest_hole_radius_in_the_bulk_A": 1.89, "repeat_in_coincidence_cells": 1, "found_by": "A search of 2,897 trials on interatomic potentials, ranked by the learned PET-MAD, varied the grains' slide, the boundary's number of atoms and its repeat, at the crystal's composition. r²SCAN relaxed the lowest candidates, and this is the lowest of those that ended soundly, or the simplest that ties with it."}, "in_the_perfect_crystal": [{"form": "in place of Ru", "r²SCAN": {"site_without_the_guest": {"neighbours": "12 Ru at a mean 2.67 Å", "Voronoi_volume_A3": 13.5}, "guest_to_neighbours_A": {"Ru": [2.71, 2.71, 2.71, 2.71, 2.71, 2.71, 2.76, 2.76, 2.76, 2.76, 2.76, 2.77]}, "guest_Voronoi_volume_A3": 14.5, "largest_move_of_the_host_A": 0.07, "guest_Bader_charge_e": 1.58, "guest_Hirshfeld_moment_muB": 0.0}, "PBEsol": {"guest_Hirshfeld_moment_muB": 0.0}, "RPBE": {"guest_Hirshfeld_moment_muB": 0.0}}], "at_the_boundary": [{"form": "in place of Ru, 1.3 Å from the plane (the roomiest site)", "such_places_per_nm2": 9.55, "r²SCAN": {"site_without_the_guest": {"neighbours": "12 Ru at a mean 2.70 Å", "Voronoi_volume_A3": 13.7}, "guest_to_neighbours_A": {"Ru": [2.61, 2.64, 2.65, 2.7, 2.72, 2.74, 2.76, 2.81, 2.81, 2.82, 2.95, 3.11]}, "guest_Voronoi_volume_A3": 14.8, "largest_move_of_the_host_A": 0.21, "guest_Bader_charge_e": 1.57, "guest_Hirshfeld_moment_muB": 0.0, "segregation_energy_eV": -0.54}, "PBEsol": {"guest_Hirshfeld_moment_muB": 0.0}, "RPBE": {"guest_Hirshfeld_moment_muB": 0.0}}, {"form": "in place of Ru, 0.7 Å from the plane", "such_places_per_nm2": 9.55, "r²SCAN": {"site_without_the_guest": {"neighbours": "12 Ru at a mean 2.71 Å", "Voronoi_volume_A3": 13.7}, "guest_to_neighbours_A": {"Ru": [2.59, 2.65, 2.65, 2.71, 2.71, 2.73, 2.76, 2.78, 2.8, 2.85, 2.98, 3.07]}, "guest_Voronoi_volume_A3": 14.8, "largest_move_of_the_host_A": 0.15, "guest_Bader_charge_e": 1.57, "guest_Hirshfeld_moment_muB": 0.0, "segregation_energy_eV": -0.49}}, {"form": "in place of Ru, 1.9 Å from the plane", "such_places_per_nm2": 9.55, "r²SCAN": {"site_without_the_guest": {"neighbours": "12 Ru at a mean 2.68 Å", "Voronoi_volume_A3": 13.6}, "guest_to_neighbours_A": {"Ru": [2.66, 2.66, 2.68, 2.72, 2.72, 2.73, 2.74, 2.77, 2.81, 2.82, 2.9, 2.9]}, "guest_Voronoi_volume_A3": 14.8, "largest_move_of_the_host_A": 0.24, "guest_Bader_charge_e": 1.57, "guest_Hirshfeld_moment_muB": 0.0, "segregation_energy_eV": -0.34}}, {"form": "in place of Ru, on the plane", "such_places_per_nm2": 4.77, "r²SCAN": {"site_without_the_guest": {"neighbours": "12 Ru at a mean 2.70 Å", "Voronoi_volume_A3": 13.7}, "guest_to_neighbours_A": {"Ru": [2.62, 2.62, 2.68, 2.68, 2.71, 2.71, 2.79, 2.79, 2.81, 2.81, 2.94, 2.94]}, "guest_Voronoi_volume_A3": 14.7, "largest_move_of_the_host_A": 0.09, "guest_Bader_charge_e": 1.55, "guest_Hirshfeld_moment_muB": 0.0, "segregation_energy_eV": -0.33}}, {"form": "in place of Ru, 2.6 Å from the plane (the tightest site)", "such_places_per_nm2": 9.55, "r²SCAN": {"site_without_the_guest": {"neighbours": "12 Ru at a mean 2.67 Å", "Voronoi_volume_A3": 13.4}, "guest_to_neighbours_A": {"Ru": [2.7, 2.7, 2.7, 2.71, 2.71, 2.72, 2.72, 2.76, 2.78, 2.8, 2.8, 2.8]}, "guest_Voronoi_volume_A3": 14.6, "largest_move_of_the_host_A": 0.17, "guest_Bader_charge_e": 1.57, "guest_Hirshfeld_moment_muB": 0.0, "segregation_energy_eV": -0.15}}, {"form": "in place of Ru, 3.2 Å from the plane", "such_places_per_nm2": 9.55, "r²SCAN": {"site_without_the_guest": {"neighbours": "12 Ru at a mean 2.67 Å", "Voronoi_volume_A3": 13.4}, "guest_to_neighbours_A": {"Ru": [2.68, 2.7, 2.71, 2.71, 2.71, 2.72, 2.73, 2.78, 2.78, 2.79, 2.79, 2.81]}, "guest_Voronoi_volume_A3": 14.6, "largest_move_of_the_host_A": 0.22, "guest_Bader_charge_e": 1.57, "guest_Hirshfeld_moment_muB": 0.0, "segregation_energy_eV": -0.09}}], "lowest_form": {"segregation_energy_eV": {"r²SCAN": -0.54, "PBEsol": -0.56, "RPBE": -0.5}, "agreement": "The methods agree on the sign. In r²SCAN, PBEsol and RPBE the boundary binds the guest. They span 0.06 eV, or 11% of the largest."}, "cohesion": {"method": "The cell is parted at the weakest cut that was found for the clean boundary (others may be as weak) by 13 Å of vacuum, with a dipole correction, and relaxed. The change in the work of separation is the guest's energy on the faces less that in its lowest form at the boundary (Rice and Wang's measure), so a positive one strengthens it and a negative one embrittles it. This is ideal brittle parting, with no plasticity, and it matters only as far as the guest gathers there. r²SCAN relaxed 4 of the potential's forms on the faces.", "lab_check": "This sort passed its lab check, of the sign of a guest's effect on cohesion in metals. Most of those measurements are loose, and the size of the change is unchecked.", "doubts": ["Some of these results are doubtful; see the notes after them."], "with_the_guest_in_its_lowest_form_on_or_just_under_either_face": {"form": "in place of Ru, 0.2 Å beyond the outermost plane of a face", "r²SCAN": {"site_without_the_guest": {"neighbours": "6 Ru at a mean 2.59 Å"}, "guest_off_that_site_A": 0.32, "guest_to_neighbours_A": {"Ru": [2.61, 2.64, 2.74, 2.76, 2.79, 2.9]}, "largest_move_of_the_host_A": 0.08, "guest_Bader_charge_e": 1.38, "guest_Hirshfeld_moment_muB": 0.01, "change_in_work_function_eV": -0.43, "segregation_energy_eV": -1.94}, "PBEsol": {"guest_Hirshfeld_moment_muB": 0.0}, "RPBE": {"guest_Hirshfeld_moment_muB": 0.0}, "change_in_work_of_separation_eV_per_guest": {"r²SCAN": -1.4, "PBEsol": -1.57, "RPBE": -1.21}, "at_this_coverage": {"r²SCAN": {"J_m2": -0.27, "percent_of_the_clean_work": -4.4}}, "agreement": "The methods agree on the sign. In r²SCAN, PBEsol and RPBE it lowers the work of separation of the boundary. They span 0.36 eV, or 23% of the largest."}, "with_the_guest_left_where_that_cut_finds_it": {"form": "in place of Ru, 0.2 Å beneath the outermost plane of a face", "r²SCAN": {"site_without_the_guest": {"neighbours": "8 Ru at a mean 2.63 Å"}, "guest_off_that_site_A": 0.32, "guest_to_neighbours_A": {"Ru": [2.62, 2.73, 2.75, 2.77, 2.78, 2.81, 2.88, 2.94]}, "largest_move_of_the_host_A": 0.2, "guest_Bader_charge_e": 1.47, "guest_Hirshfeld_moment_muB": 0.08, "change_in_work_function_eV": -0.13, "segregation_energy_eV": -1.47}, "PBEsol": {"guest_Hirshfeld_moment_muB": 0.0}, "RPBE": {"guest_Hirshfeld_moment_muB": 0.0}, "change_in_work_of_separation_eV_per_guest": {"r²SCAN": -0.93, "PBEsol": -1.06, "RPBE": -0.81}, "at_this_coverage": {"r²SCAN": {"J_m2": -0.18, "percent_of_the_clean_work": -2.9}}, "agreement": "The methods agree on the sign. In r²SCAN, PBEsol and RPBE it lowers the work of this parting, which isn't the easiest. They span 0.25 eV, or 24% of the largest."}, "notes_on_the_results": {"doubts": ["In r²SCAN, on the faces, the cell without the guest is magnetic, which may be an artefact."]}}, "structure": {"about": "The lowest form at the boundary, relaxed in r²SCAN, in Å, from the guest outwards. The boundary is normal to z.", "cell": [[9.367, 0.0, 0.0], [-4.684, 8.943, 0.0], [0.0, 0.0, 25.881]], "atoms": "Zr 0.00 0.00 0.00; Ru 2.26 0.27 1.28; Ru -1.49 -2.11 0.58; Ru -1.53 2.04 -0.73; Ru -0.33 -0.08 2.67; Ru 0.86 1.63 -2.01; Ru -2.34 -0.46 -1.37; Ru 0.87 -2.53 -0.69; Ru 1.04 2.53 0.62; Ru 0.06 -0.87 -2.67; Ru 2.42 -0.45 -1.39; Ru -2.61 0.27 1.35; Ru 1.17 -2.07 1.99; Ru -1.16 2.35 1.95; Ru -1.50 1.17 -3.26; Ru -1.49 -2.86 -2.00; Ru 3.21 1.97 -0.70; Ru 3.23 -2.06 0.53; Ru 1.19 1.95 3.21; Ru 0.03 4.02 -1.34; Ru -1.16 -2.52 3.22; Ru -0.14 -4.20 1.27; Ru 2.03 -0.46 3.89; Ru -3.79 2.42 0.55; Ru -3.55 -2.08 2.00; Ru -3.83 1.59 -1.99; Ru -4.66 -0.03 -0.08; Ru 0.84 0.77 -4.58; Ru -2.29 -1.27 -3.93; Ru 3.18 1.18 -3.29; Ru -2.65 -0.46 3.89; Ru 3.18 -2.89 -1.99; Ru 0.83 -3.31 -3.29; Ru 2.40 -1.27 -3.93; Ru -1.13 1.58 4.53; Ru -2.28 -4.46 -0.13; Ru -2.33 4.44 -0.08; Ru -2.29 3.62 -2.65; Ru 0.05 3.21 -3.94; Ru 2.41 3.63 -2.64; Ru 4.40 -0.05 2.63; Ru -3.47 1.97 3.24; Ru -0.34 -0.89 5.18; Ru 3.52 -2.51 3.23; Ru 4.73 -0.87 -2.63; Ru 0.05 -1.68 -5.22; Ru 2.02 4.40 2.58; Ru 1.22 -2.91 4.52; Ru -0.31 4.01 3.87; Ru -2.62 4.41 2.59; Ru 3.57 1.57 4.52; Ru -3.84 0.76 -4.58; Ru -1.51 0.35 -5.85; Ru 1.23 1.15 5.82; Ru -1.51 -3.71 -4.58; Ru 5.54 -2.50 -0.68; Ru 4.46 -4.19 1.31; Ru -4.67 4.02 -1.36; Ru -2.29 2.79 -5.21; Ru 2.39 2.79 -5.22; Ru 2.01 3.58 5.15; Ru -5.87 2.42 1.98; Ru 3.18 0.35 -5.85; Ru 3.18 -3.72 -4.58; Ru -1.12 -3.33 5.81; Ru 4.35 -0.88 5.17; Ru -2.68 3.59 5.16; Ru -3.46 1.15 5.81; Ru -4.63 3.19 -3.94; Ru 2.01 -1.30 6.46; Ru 0.05 2.38 -6.50; Ru -2.68 -1.30 6.47; Ru 0.83 -0.06 -7.15; Ru -2.29 -2.09 -6.50; Ru 0.84 -4.12 -5.86; Ru -0.33 3.18 6.46; Ru 5.51 -3.30 -3.28; Ru -1.12 0.74 7.11; Ru 2.39 -2.09 -6.50; Ru 4.73 -1.68 -5.22; Ru -5.00 4.01 3.88; Ru 3.57 -3.33 5.81; Ru -0.33 -1.70 7.74; Ru 3.57 0.74 7.11; Ru 5.91 -2.92 4.52; Ru 1.23 -3.73 7.10; Ru -3.85 -0.06 -7.15; Ru 0.05 -2.50 -7.79; Ru -4.63 2.38 -6.50; Ru -2.29 1.97 -7.80; Ru 2.39 1.97 -7.80; Ru 2.02 2.77 7.74; Ru 1.23 0.34 8.38; Ru -1.51 4.41 -7.15; Ru -1.51 -0.48 -8.43; Ru -2.67 2.77 7.74; Ru -5.02 3.18 6.46; Ru 3.18 -0.48 -8.43; Ru 5.52 -4.12 -5.85; Ru 4.36 -1.70 7.74; Ru -3.46 0.34 8.38; Ru 0.02 1.54 -9.07; Ru -0.33 2.37 9.02; Ru 0.83 3.99 -8.43; Ru -1.11 -4.13 8.38; Ru 4.74 -2.50 -7.80; Ru 2.01 -2.10 9.02; Ru -2.67 -2.10 9.02; Ru -1.11 -0.07 9.67; Ru 0.87 -0.88 -9.73; Ru -2.32 -2.93 -9.07; Ru 2.36 -2.93 -9.07; Ru 5.91 -3.73 7.10; Ru 3.57 -4.13 8.38; Ru -3.85 3.99 -8.43; Ru 3.57 -0.07 9.67; Ru -4.66 1.54 -9.08; Ru -6.19 4.41 -7.14; Ru -1.47 3.59 -9.73; Ru -3.81 -0.88 -9.73; Ru -5.01 2.37 9.02; Ru -0.33 -2.51 10.32; Ru -2.32 1.13 -10.34; Ru 2.36 1.13 -10.34; Ru 1.23 4.40 9.67; Ru 2.01 1.96 10.32; Ru -2.67 1.96 10.32; Ru 0.02 -3.34 -10.34; Ru 1.23 -0.49 10.96; Ru -1.45 -1.31 -10.96; Ru -3.45 4.40 9.67; Ru 0.90 3.16 -10.96; Ru 4.35 -2.51 10.32; Ru 3.24 -1.31 -10.96; Ru -3.46 -0.49 10.96; Ru -0.30 1.54 11.60; Ru -0.14 0.83 -11.68; Ru -1.11 3.98 10.96; Ru 4.70 -3.34 -10.34; Ru -3.79 3.16 -10.96; Ru -6.15 3.59 -9.73; Ru 2.05 -2.94 11.60; Ru -2.64 -2.94 11.60; Ru -1.15 -0.88 12.26; Ru 2.20 -3.64 -11.68; Ru -2.48 -3.64 -11.68; Ru 1.17 -1.31 -12.40; Ru -4.82 0.83 -11.68; Ru -4.98 1.54 11.60; Ru 3.54 -0.88 12.26; Ru 1.20 3.59 12.26; Ru -1.17 3.16 -12.40; Ru -3.51 -1.31 -12.40; Ru -5.80 3.98 10.96; Ru 2.05 1.13 12.86; Ru -2.64 1.13 12.86; Ru -3.49 3.59 12.26; Ru -0.30 -3.34 12.86; Ru 4.39 -3.34 12.86; Ru -5.85 3.16 -12.40"}, "run_times": ["relaxations with the learned potential PET-MAD, which propose the guest's sites, 3 runs (96 to 160 atoms): 101 to 270 s each on 16 vCPUs (AMD EPYC, Intel Xeon).", "r²SCAN relaxation, 4 runs (96 to 97 atoms): 79 to 1,320 s each on 8 vCPUs (AMD EPYC, Intel Xeon).", "r²SCAN single point, with a search for lower electronic states, in the DFT code, 2 runs (96 atoms): 659 to 694 s each on 8 vCPUs (AMD EPYC).", "PBEsol stresses of the perfect crystal, for its lattice, in the DFT code (2 atoms): 13 s on 16 vCPUs (AMD EPYC).", "PBEsol single point, with a search for lower electronic states, in the DFT code, 2 runs (96 atoms): 295 to 982 s each on 8 vCPUs (AMD EPYC, Intel Xeon).", "RPBE stresses of the perfect crystal, for its lattice, in the DFT code (2 atoms): 13 s on 16 vCPUs (AMD EPYC).", "RPBE single point, with a search for lower electronic states, in the DFT code, 2 runs (96 atoms): 255 to 483 s each on 8 vCPUs (AMD EPYC).", "r²SCAN relaxation, 3 runs (160 atoms): 11 to 89 s each on one H200.", "r²SCAN relaxation, 7 runs (160 atoms): 269 to 618 s each on 16 vCPUs (AMD EPYC, Intel Xeon).", "r²SCAN single point, with a search for lower electronic states, in the DFT code, 3 runs (160 atoms): 60 to 249 s each on one H200.", "r²SCAN single point, with a search for lower electronic states, in the DFT code, 6 runs (160 atoms): 1,329 to 2,009 s each on 16 vCPUs (AMD EPYC, Intel Xeon).", "PBEsol single point, with a search for lower electronic states, in the DFT code (160 atoms): 702 s on 16 vCPUs (Intel Xeon).", "PBEsol single point, with a search for lower electronic states, in the DFT code, 2 runs (160 atoms): 25 to 104 s each on one H200.", "RPBE single point, with a search for lower electronic states, in the DFT code (160 atoms): 787 s on 16 vCPUs (Intel Xeon).", "RPBE single point, with a search for lower electronic states, in the DFT code, 3 runs (160 atoms): 30 to 67 s each on one H100.", "r²SCAN relaxation, in which at least one calculation stopped for want of memory, 4 runs: 2,653 to 4,763 s each on 16 vCPUs (AMD EPYC, Intel Xeon).", "r²SCAN relaxation, 7 runs (160 to 161 atoms): 38 to 93 s each on one H100.", "r²SCAN single point, with a search for lower electronic states, in the DFT code, 4 runs (160 atoms): 212 to 324 s each on one H100.", "PBEsol single point, with a search for lower electronic states, in the DFT code, 2 runs (160 atoms): 43 to 46 s each on one H100.", "RPBE single point, with a search for lower electronic states, in the DFT code (160 atoms): 42 s on one H200."]}